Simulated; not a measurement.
{"series": "Adsorption of the compounds MH4 on Si(111), with one Cl on each top Si atom", "what_changes": "the central atom M", "about": "These values are gathered from the members' own records, and the series may have further members that aren't given here. A pair of members is compared in the methods that have both. The methods disagree on it if two put it in opposite orders, each by more than any stated margin, and it's otherwise too close to tell if one is within that margin. Signs are counted likewise. A percentage is null where the mean size is within the margin. Agreement between methods doesn't show that they're right.", "quantities": [{"quantity": "adsorption energy, in eV", "methods_and_checks": ["Plane-wave PAW DFT, with one adsorbate in a periodic slab's cell. A learned potential proposed the poses, r²SCAN+rVV10 relaxed the best, and the other functionals took its lowest structure, which they relaxed again on metals and left as it was elsewhere, so another form may be lower in them. Each value is for the lowest structure found in which the adsorbate stays whole, counted from the clean slab and the free adsorbate, and is negative for binding. A member that reacted in every start, or in effect in its lowest structure, is missing. Reactions weren't searched for and no barrier was calculated, so a member with no remark on a lower product may be only metastable too. Members can also differ in their cell, as each one's coverage shows, and unlike surfaces in their slab's thickness and in how fully they're ended."], "members": [{"member": "CH4", "note": "0.9 per nm²; no bond to the surface; its class is unchecked against measurements", "r²SCAN+rVV10": -0.1, "rev-vdW-DF2": -0.1, "RPBE-D3": -0.11, "HSE06-D3": -0.11, "ωB97M-V": -0.11}, {"member": "SiH4", "note": "0.9 per nm²; no bond to the surface; its class is unchecked against measurements", "r²SCAN+rVV10": -0.14, "rev-vdW-DF2": -0.14, "RPBE-D3": -0.14, "HSE06-D3": -0.18, "ωB97M-V": -0.16}, {"member": "GeH4", "note": "0.9 per nm²; no bond to the surface; its class is unchecked against measurements", "r²SCAN+rVV10": -0.14, "rev-vdW-DF2": -0.14, "RPBE-D3": -0.15, "HSE06-D3": -0.19, "ωB97M-V": -0.17}], "agreement": {"margin": 0.05, "all methods": {"on_each_member's_sign": {"agree": 3, "disagree": 0}, "on_each_pair's_order": {"agree": 0, "disagree": 0, "too_close_to_tell": 3}}, "rev-vdW-DF2 against r²SCAN+rVV10": {"on_each_member's_sign": {"agree": 3, "disagree": 0}, "on_each_pair's_order": {"agree": 0, "disagree": 0, "too_close_to_tell": 3}, "mean_difference": 0.0, "mean_absolute_difference_as_percent_of_the_mean_size": 0.0, "mean_absolute_difference_in_changes_between_members_as_percent_of_their_mean_size": null}, "RPBE-D3 against r²SCAN+rVV10": {"on_each_member's_sign": {"agree": 3, "disagree": 0}, "on_each_pair's_order": {"agree": 0, "disagree": 0, "too_close_to_tell": 3}, "mean_difference": -0.00667, "mean_absolute_difference_as_percent_of_the_mean_size": 5.3, "mean_absolute_difference_in_changes_between_members_as_percent_of_their_mean_size": null}, "HSE06-D3 against r²SCAN+rVV10": {"on_each_member's_sign": {"agree": 3, "disagree": 0}, "on_each_pair's_order": {"agree": 0, "disagree": 0, "too_close_to_tell": 3}, "mean_difference": -0.0333, "mean_absolute_difference_as_percent_of_the_mean_size": 26.3, "mean_absolute_difference_in_changes_between_members_as_percent_of_their_mean_size": null}, "ωB97M-V against r²SCAN+rVV10": {"on_each_member's_sign": {"agree": 3, "disagree": 0}, "on_each_pair's_order": {"agree": 0, "disagree": 0, "too_close_to_tell": 3}, "mean_difference": -0.02, "mean_absolute_difference_as_percent_of_the_mean_size": 15.8, "mean_absolute_difference_in_changes_between_members_as_percent_of_their_mean_size": null}}}]}